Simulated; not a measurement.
{"property": "nucleation of a metal on a surface: a small cluster, flat against heaped", "metal": "Cu", "atoms": 2, "substrate": "bare α-Al₂O₃(0001)", "series": ["Cu clusters on bare α-Al₂O₃(0001), by the number of atoms", "Clusters of 2 atoms on bare α-Al₂O₃(0001), by the metal", "Clusters of 2 Cu atoms, by the substrate"], "slab": "The slab was cut from the bulk crystal, with 4 Al–O₃–Al layers, of which the lowest is held. Its back is bare and relaxed. Its cell has 140 atoms.", "method": "Plane-wave PAW DFT, with a dipole correction, a 2×2 k-mesh and 0.03 eV of Gaussian smearing, from which the energies are extrapolated to none. r²SCAN+rVV10 (cutoff 570 eV) chose the structures. PBEsol (510 eV) and rev-vdW-DF2 (510 eV) relaxed those again wherever they give a value, with no wider search. All are on r²SCAN+rVV10's lattice. HSE06+D3(BJ) (510 eV) gives single points on r²SCAN+rVV10's structures. In the DFT code each final energy had a search for lower electronic states with collinear spins, which doesn't try every magnetic order. There is no spin–orbit, zero-point or thermal term, and no vibrations were calculated. The free atom is in each method's lowest state, which needn't be the real atom's.", "search": "The learned potentials PET-MAD-S v1.6.0 and PET-OMat-S v1.0.0 (with D3) and a third one relaxed 350 random, grown and altered starts, and any that split or came within 4.3 Å of its periodic image was dropped. r²SCAN+rVV10 at 450 eV on a 1×1 k-mesh shifted off Γ began to relax 7 of their low structures, and went on with 5, of which 3 had the full settings. A potential also chose some of the relaxations' steps, but every structure here ends on DFT's own forces (at most 0.06 eV/Å, or 0.08 in the other relaxed methods).", "definitions": "A cluster is heaped if an atom sits on top of others, or stands over 1.2 Å above one and clearly further from the slab, so an upright one counts. Any other is called flat, and can be tilted, puckered or even three-dimensional. Either may be a saddle. One under which a bond of the slab has parted counts apart, as reacted. Reactions, alloying and defects weren't searched for. But for their difference, the energies are of the lower of flat and heaped, and a positive binding is a gain.", "known_errors": "This method missed our own marks against measurements. In r²SCAN+rVV10, dimers' binding on metals had a median error of 47% (0.09 eV; always guessing the measured median gives 34%), too strong in 6 of 14, with the right sign in 10 of 11 changes over 0.1 eV. Lone atoms' binding, nearly all on metals, had a median error of 26% (0.53 eV; always guessing the measured median gives 15%), too strong in 21 of 26, with the right sign in 48 of 62 changes over 0.1 eV. Whether the flat cluster of six is the lower gave the observed wetting in 50 of 59 pairs, and wrongly said 'wets' in 9 and 'does not wet' in 0, while guessing that metals alone are wetted gets 50. No nitride, silica or passivated face was among these. A search of twice the effort from another seed, on 25 random pairs of this sort, ended over 0.1 eV lower for 8 of 129 structures and as much higher for 1 (by at most 1.2 eV, or 11% of that one's binding against free atoms). It found 6 forms that the first hadn't, and missed 3. With a denser mesh (and a metal one layer thicker) or a wider sheet, the binding per atom of 12 clusters of four against free atoms moved by at most 0.09 eV (2%). Heaped less flat moved by at most 0.11 eV (10% of its mean size), but for one case whose new search missed the lowest heap, by 2.0 eV.", "note": "Its flat form's atoms differ in height by 1.4 Å, so that form isn't a level layer.", "energies_eV": {"binding per atom, against lone adatoms": {"r²SCAN+rVV10": 0.96, "PBEsol": 1.13, "rev-vdW-DF2": 1.05, "HSE06+D3(BJ)": 1.06}, "binding of the last atom, against a lone adatom": {"r²SCAN+rVV10": 1.93, "PBEsol": 2.26, "rev-vdW-DF2": 2.1, "HSE06+D3(BJ)": 2.12}, "energy per atom over the bulk metal": {"r²SCAN+rVV10": 1.77, "PBEsol": 1.75, "rev-vdW-DF2": 1.48}, "binding per atom, against free atoms": {"r²SCAN+rVV10": 2.37, "PBEsol": 2.33, "rev-vdW-DF2": 2.12, "HSE06+D3(BJ)": 2.12}}, "agreement_on_the_sign": {"binding per atom, against lone adatoms": "all 4 methods agree"}, "forms_not_found": {"heaped": "Of the heaped structures that r²SCAN+rVV10 followed, 1 became flat."}, "structures_in_r²SCAN+rVV10": {"surface_cell_ang": [[12.58, 0.0], [-6.29, 10.89]], "flat": {"shape": "a line", "raised_atoms": 0, "distances_between_neighbours_ang": [2.26], "each_atom's_nearest_in_the_slab_ang": ["O 1.98, O 2.27", "Al 2.46"], "heights_over_the_clean_slab's_highest_atom_but_H_ang": [1.5, 2.86], "largest_move_of_a_slab_atom_but_H_ang": 0.54, "bader_charge_e": -0.01, "atoms'_Hirshfeld_moments_muB": [0.0, 0.0], "moment_of_the_cell_muB": 0.0, "highest_filled_and_lowest_empty_level_on_the_mesh_from_the_vacuum_eV": [-4.6, -2.29], "binding_within_the_cluster_lifted_off_and_frozen_eV": 2.23, "binding_of_that_frozen_cluster_to_the_slab_eV": 2.51, "distance_to_its_periodic_image_ang": 10.9, "atoms_from_its_middle_ang": ["Cu 0.50 0.74 -0.68", "Cu -0.50 -0.74 0.68"], "nearest_slab_atoms_ang": ["O 1.60 0.91 -2.32", "O -0.94 0.45 -2.40", "Al -0.69 -1.17 -1.73", "O -0.02 2.89 -2.31", "Al 0.17 1.40 -3.54", "O 0.82 -1.75 -2.37", "Al 1.97 -0.67 -3.17", "Al 2.94 1.95 -2.72"]}}, "states_in_HSE06+D3(BJ)": {"flat": {"moment_of_the_cell_muB": 0.0, "highest_filled_and_lowest_empty_level_on_the_mesh_from_the_vacuum_eV": [-5.48, -1.85]}, "clean slab": {"band_edges_from_the_vacuum_on_a_3x3_mesh_through_Gamma_eV": [-7.36, -1.19]}}, "lone_adatom": {"binding_against_the_free_atom_eV": {"r²SCAN+rVV10": 1.41, "PBEsol": 1.2, "rev-vdW-DF2": 1.07, "HSE06+D3(BJ)": 1.07}, "in_r²SCAN+rVV10": {"each_atom's_nearest_in_the_slab_ang": ["O 2.03, O 2.24"], "heights_over_the_clean_slab's_highest_atom_but_H_ang": [1.51], "largest_move_of_a_slab_atom_but_H_ang": 0.37, "bader_charge_e": 0.06, "atoms'_Hirshfeld_moments_muB": [0.6], "moment_of_the_cell_muB": 1.0, "highest_filled_and_lowest_empty_level_on_the_mesh_from_the_vacuum_eV": [-4.39, -2.95]}}, "free_atom's_unpaired_electrons": {"r²SCAN+rVV10": 1.0, "PBEsol": 1.0, "rev-vdW-DF2": 1.0, "HSE06+D3(BJ)": 1.0}, "bulk_metal_cohesive_energy_eV": {"r²SCAN+rVV10": 4.14, "PBEsol": 4.08, "rev-vdW-DF2": 3.6}, "clean_slab_in_r²SCAN+rVV10": {"band_edges_from_the_vacuum_on_a_3x3_mesh_through_Gamma_eV": [-6.64, -1.28]}, "run_times": ["relaxations with a learned potential, and not DFT, 5 runs (141 to 142 atoms): 1 to 17 s each on one shared H100.", "search for a cluster's structures on the learned potential PET-MAD-S v1.6.0, 2 runs (141 to 142 atoms): 498 to 807 s each on 8 vCPUs (AMD EPYC).", "search for a cluster's structures on the learned potential PET-OMat-S v1.0.0, 2 runs (141 to 142 atoms): 279 to 633 s each on 8 vCPUs (AMD EPYC).", "r²SCAN+rVV10 points of a first look at a cluster, in the DFT code, 4 runs (141 to 142 atoms): 81 to 98 s each on 8 vCPUs (AMD EPYC).", "r²SCAN+rVV10 points of a first look at a cluster (first steps chosen on PET-MAD-S v1.6.0, corrected to them), in the DFT code, 8 runs (141 to 142 atoms): 89 to 134 s each on 8 vCPUs (AMD EPYC).", "r²SCAN+rVV10 points of a first look at a cluster (first steps chosen on PET-OMat-S v1.0.0, corrected to them), in the DFT code, 3 runs (141 to 142 atoms): 105 to 122 s each on 8 vCPUs (AMD EPYC).", "r²SCAN+rVV10 points that relax a cluster (first steps chosen on PET-MAD-S v1.6.0, corrected to them), in the DFT code, 3 runs (141 to 142 atoms): 75 to 233 s each on 8 vCPUs (AMD EPYC).", "r²SCAN+rVV10 points that relax a cluster, in the DFT code, 4 runs (141 to 142 atoms): 57 to 149 s each on 8 vCPUs (AMD EPYC).", "r²SCAN+rVV10 points that relax a cluster (first steps chosen on PET-OMat-S v1.0.0, corrected to them), in the DFT code (142 atoms): 175 s on 8 vCPUs (AMD EPYC).", "r²SCAN+rVV10 points that relax a cluster, with the search for lower states (first steps chosen on PET-MAD-S v1.6.0, corrected to them), in the DFT code, 2 runs (141 to 142 atoms): 324 to 375 s each on 16 vCPUs (AMD EPYC).", "r²SCAN+rVV10 points that relax a cluster, with the search for lower states (first steps chosen on PET-OMat-S v1.0.0, corrected to them), in the DFT code (142 atoms): 457 s on 16 vCPUs (AMD EPYC).", "r²SCAN+rVV10 points that relax a cluster, with the search for lower states, in the DFT code, 2 runs (141 to 142 atoms): 294 to 367 s each on 16 vCPUs (AMD EPYC).", "PBEsol points that relax a cluster, with the search for lower states, in the DFT code (142 atoms): 119 s on 16 vCPUs (AMD EPYC).", "rev-vdW-DF2 points that relax a cluster, with the search for lower states, in the DFT code (142 atoms): 167 s on 16 vCPUs (AMD EPYC).", "HSE06+D3(BJ) single point of a cluster on its slab, with the search for lower states, in the DFT code, 2 runs (141 to 142 atoms): 47 to 51 s each on one H200.", "r²SCAN+rVV10 single points of a cluster lifted off its slab, with the search for lower states, in the DFT code (2 atoms): 31 s on 8 vCPUs (AMD EPYC).", "r²SCAN+rVV10 relaxation of a clean slab (140 atoms): 141 s on 16 vCPUs (AMD EPYC).", "test of whether clusters break a slab's bonds, on the learned potential PET-MAD-S v1.6.0 (144 atoms): 200 s on 4 vCPUs (Intel Xeon).", "test of whether clusters break a slab's bonds, on the learned potential PET-OMat-S v1.0.0 (144 atoms): 198 s on 4 vCPUs (Intel Xeon).", "drawing of a cluster's random starts, 14 runs (141 to 146 atoms): 2 to 3 s each on 4 vCPUs (AMD EPYC).", "PBEsol relaxation of a clean slab, 2 runs (140 atoms): 16 to 102 s each on 16 vCPUs (AMD EPYC).", "PBEsol points that relax a cluster, with the search for lower states (first steps chosen on PET-MAD-S v1.6.0, corrected to them), in the DFT code (141 atoms): 268 s on 16 vCPUs (AMD EPYC).", "rev-vdW-DF2 relaxation of a clean slab, 2 runs (140 atoms): 31 to 101 s each on 16 vCPUs (AMD EPYC).", "rev-vdW-DF2 points that relax a cluster, with the search for lower states (first steps chosen on PET-MAD-S v1.6.0, corrected to them), in the DFT code (141 atoms): 146 s on 16 vCPUs (AMD EPYC).", "r²SCAN+rVV10 single point of a clean slab, with the search for lower states, in the DFT code (140 atoms): 116 s on 16 vCPUs (AMD EPYC).", "r²SCAN+rVV10 states of a free atom in the DFT code (1 atoms): 40 s on 8 vCPUs (AMD EPYC).", "r²SCAN+rVV10 relaxation of a bulk metal in the DFT code (1 atoms): 10 s on 8 vCPUs (AMD EPYC).", "r²SCAN+rVV10 single point of a clean slab, for its band edges, in the DFT code (140 atoms): 9 s on one H200.", "PBEsol single point of a clean slab, with the search for lower states, in the DFT code (140 atoms): 68 s on 16 vCPUs (AMD EPYC).", "PBEsol states of a free atom in the DFT code (1 atoms): 11 s on 8 vCPUs (AMD EPYC).", "PBEsol relaxation of a bulk metal in the DFT code (1 atoms): 8 s on 8 vCPUs (AMD EPYC).", "rev-vdW-DF2 single point of a clean slab, with the search for lower states, in the DFT code (140 atoms): 81 s on 16 vCPUs (AMD EPYC).", "rev-vdW-DF2 states of a free atom in the DFT code (1 atoms): 20 s on 8 vCPUs (AMD EPYC).", "rev-vdW-DF2 relaxation of a bulk metal in the DFT code (1 atoms): 8 s on 8 vCPUs (AMD EPYC).", "HSE06+D3(BJ) single point of a clean slab, with the search for lower states, in the DFT code (140 atoms): 42 s on one H200.", "HSE06+D3(BJ) states of a free atom in the DFT code (1 atoms): 29 s on 8 vCPUs (AMD EPYC).", "HSE06+D3(BJ) single point of a clean slab, for its band edges, in the DFT code (140 atoms): 13 s on one H200."]}